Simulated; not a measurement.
{"material": "amorphous Si₆₂Mg₃₈ oxide", "family": "silicate, aluminate and oxynitride glasses", "design": {"Al": 0, "Mg": 38, "Sr": 0, "La": 0, "Y": 0, "Sc": 0, "Ta": 0, "Ti": 0, "nitrogen": 0}, "nominal_atomic_percent": {"Si": 23.66, "Mg": 14.5, "O": 61.83}, "method": "One small cell of this glass, which a learned potential quenched from the melt. r²SCAN in the DFT code relaxed the atoms without spin, in a cell whose volume the potential had set, and HSE06 was run on the result. A gap lies between a cell's highest filled and lowest empty levels at Γ, so tail and defect states count. The formation energy is from the elements' crystals and O₂ and N₂ molecules, with no correction. The quench is many orders of magnitude faster than any real melt's, and the glass has no hydrogen or pores, so a deposited film may be denser or lighter. This composition may crystallise or unmix when it is really melted.", "check_against_measurements": "None of these values has been checked against measurements.", "atoms_in_the_cell": {"Mg": 12, "O": 50, "Si": 19}, "shows_crystalline_order": false, "formation_energy_ev_per_atom": -2.899, "r2scan_gap_ev": 4.144, "hse06_gap_ev": 5.231, "relaxation": {"converged": true, "steps": 8, "energy_change_ev": -0.115, "largest_force_left_ev_per_angstrom": 0.029}, "structure_from_the_learned_potential": {"cubic_cell_side_angstrom": 10.278, "positions_angstrom": {"Mg": [[0.235, 3.256, 2.506], [5.283, 0.638, 6.218], [7.934, 0.482, 5.26], [1.796, 5.168, 0.379], [7.581, 9.074, 7.741], [5.115, 7.36, 1.15], [6.865, 6.481, 8.848], [8.185, 4.753, 1.04], [5.829, 1.585, 9.324], [1.037, 2.48, 5.395], [7.019, 10.075, 2.165], [3.744, 4.041, 7.587]], "O": [[6.727, 7.424, 6.98], [10.066, 9.694, 4.945], [6.278, 5.742, 0.596], [9.027, 2.79, 1.181], [1.127, 7.319, 1.639], [2.042, 3.414, 1.424], [6.566, 7.148, 4.186], [4.013, 1.465, 5.04], [8.51, 7.929, 9.06], [0.025, 3.874, 4.49], [3.828, 3.543, 3.342], [5.17, 2.471, 7.644], [2.108, 4.582, 8.635], [0.687, 6.624, 8.982], [8.863, 7.167, 2.751], [9.55, 2.941, 7.633], [3.691, 5.938, 0.699], [10.237, 5.127, 1.659], [9.658, 1.093, 9.451], [7.563, 2.639, 9.25], [2.707, 9.296, 1.281], [0.255, 9.662, 2.215], [0.574, 1.556, 3.667], [5.048, 5.007, 8.752], [8.678, 5.941, 5.086], [7.536, 4.916, 2.878], [8.438, 5.062, 9.237], [4.461, 7.818, 5.608], [7.261, 0.764, 0.518], [0.386, 5.448, 6.629], [0.76, 0.884, 6.931], [6.483, 9.479, 5.425], [5.539, 8.02, 9.615], [4.382, 0.179, 9.971], [0.096, 8.625, 7.401], [4.652, 3.451, 0.701], [5.939, 10.166, 8.068], [8.551, 0.415, 7.146], [7.277, 4.129, 7.071], [2.613, 3.501, 5.869], [2.624, 6.638, 7.066], [2.139, 9.013, 5.864], [3.809, 1.356, 1.921], [0.594, 8.976, 9.969], [3.622, 8.916, 7.928], [5.063, 3.989, 5.608], [8.395, 0.392, 3.361], [5.232, 9.279, 1.919], [6.768, 1.931, 5.648], [0.74, 6.315, 4.029]], "Si": [[10.094, 8.015, 8.91], [1.172, 8.867, 1.177], [1.44, 5.772, 7.794], [6.151, 3.137, 6.48], [3.525, 2.964, 1.849], [8.284, 3.804, 8.286], [10.186, 5.348, 5.088], [6.1, 7.898, 5.571], [3.855, 3.047, 4.903], [9.674, 1.314, 7.839], [8.461, 1.756, 0.114], [4.867, 9.269, 8.897], [10.007, 0.218, 3.474], [0.07, 6.483, 2.543], [0.711, 9.595, 6.287], [3.229, 8.049, 6.599], [7.83, 6.214, 3.712], [4.036, 10.186, 1.298], [4.892, 4.996, 0.077]]}}, "structure_relaxed_by_dft": {"cubic_cell_side_angstrom": 10.278, "positions_angstrom": {"Mg": [[0.24, 3.257, 2.506], [5.307, 0.638, 6.209], [7.941, 0.465, 5.267], [1.785, 5.111, 0.395], [7.57, 9.049, 7.73], [5.068, 7.337, 1.141], [6.779, 6.412, 8.819], [8.164, 4.757, 1.059], [5.828, 1.598, 9.294], [1.051, 2.528, 5.413], [7.01, 10.103, 2.166], [3.749, 4.04, 7.57]], "O": [[6.696, 7.398, 6.997], [10.075, 9.687, 4.938], [6.251, 5.73, 0.594], [9.016, 2.791, 1.192], [1.103, 7.363, 1.675], [2.039, 3.365, 1.409], [6.545, 7.106, 4.203], [4.092, 1.474, 5.002], [8.516, 7.964, 9.066], [0.016, 3.878, 4.499], [3.81, 3.546, 3.322], [5.166, 2.481, 7.624], [2.109, 4.592, 8.631], [0.656, 6.621, 8.987], [8.846, 7.14, 2.774], [9.53, 2.938, 7.611], [3.665, 5.903, 0.698], [10.26, 5.144, 1.657], [9.661, 1.108, 9.453], [7.568, 2.626, 9.237], [2.723, 9.283, 1.26], [0.258, 9.752, 2.167], [0.589, 1.567, 3.699], [5.03, 5.014, 8.754], [8.66, 5.929, 5.111], [7.533, 4.892, 2.893], [8.424, 5.053, 9.253], [4.451, 7.822, 5.614], [7.272, 0.76, 0.519], [0.395, 5.426, 6.635], [0.753, 0.909, 6.915], [6.504, 9.447, 5.44], [5.509, 8.012, 9.616], [4.415, 0.186, 9.978], [0.124, 8.624, 7.394], [4.639, 3.433, 0.67], [5.949, 10.167, 8.062], [8.57, 0.38, 7.153], [7.261, 4.162, 7.089], [2.669, 3.489, 5.86], [2.598, 6.681, 7.092], [2.162, 9.062, 5.849], [3.826, 1.344, 1.936], [0.603, 8.982, 9.958], [3.64, 8.956, 7.913], [5.111, 3.992, 5.569], [8.408, 0.384, 3.359], [5.236, 9.269, 1.929], [6.813, 1.92, 5.694], [0.72, 6.315, 4.044]], "Si": [[10.093, 8.026, 8.9], [1.17, 8.889, 1.176], [1.432, 5.786, 7.807], [6.166, 3.142, 6.47], [3.531, 2.954, 1.839], [8.276, 3.809, 8.286], [10.173, 5.349, 5.099], [6.094, 7.874, 5.579], [3.903, 3.048, 4.877], [9.667, 1.318, 7.84], [8.464, 1.768, 0.113], [4.885, 9.274, 8.894], [10.02, 0.239, 3.48], [0.064, 6.49, 2.559], [0.718, 9.614, 6.278], [3.221, 8.079, 6.606], [7.812, 6.177, 3.737], [4.051, 10.185, 1.296], [4.874, 4.988, 0.076]]}}, "run_times": ["a learned potential's quench at 7 K/ps in LAMMPS, 4 melts to a run, 4 runs (398 to 401 atoms): 5,497 to 5,603 s each on 4 vCPUs (AMD EPYC).", "a learned potential's quench of 6 small cells in LAMMPS (81 atoms): 193 s on 4 vCPUs (AMD EPYC).", "r²SCAN relaxation, 6 runs (79 to 81 atoms): 34 to 77 s each on 16 vCPUs (Intel Xeon).", "r²SCAN single point, 6 runs (79 to 81 atoms): 8 to 13 s each on 16 vCPUs (Intel Xeon).", "HSE06 single point, 6 runs (79 to 81 atoms): 16 to 36 s each on 16 vCPUs (Intel Xeon)."]}